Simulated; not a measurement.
{"formula": "Fr4KCl5", "space_group": "Immm", "property": "effective masses", "method": {"name": "r²SCAN+rVV10 without spin–orbit coupling or phonons, as the bare bands' conductivity masses, averaged over each edge's carriers at 300 K", "program": "The DFT code and BoltzTraP2 26.3.1"}, "notes": ["A carrier's mass is the harmonic mean over directions.", "The distance to the next band is the least at one k-point, among the states within 0.1 eV of the edge.", "Spin–orbit coupling on its heavy atoms can change the masses markedly.", "Coordinates of k are in the reciprocal axes of the conventional cell.", "The remaining notes are on the crystal's structure and ground state.", "Nearly all the compounds of Fr from which the hull is built are copies of like elements' compounds, so a missing competing phase is likelier than usual.", "The gap of a halide in r²SCAN+rVV10 is typically 25 to 35% too narrow, by our tests.", "With spin–orbit coupling a gap in r²SCAN+rVV10 is usually too narrow, so it needn't be nearer the real one than the gap without."], "caution": "Some of these results are doubtful; see the notes after them.", "structure": {"cell": {"a": 4.798, "b": 6.932, "c": 24.755}, "sites": [["Fr", "4i", 0, 0, 0.1913], ["Fr", "4i", 0, 0, 0.3997], ["K", "2a", 0, 0, 0], ["Cl", "2d", 0.5, 0, 0.5], ["Cl", "4j", 0.5, 0, 0.0843], ["Cl", "4j", 0.5, 0, 0.2943]], "relaxed_in": "r²SCAN+rVV10", "starting_structure": "a guess, made by putting other elements into another crystal's structure, with its cell estimated from like compounds, by learned potentials and a fit to DFT's volumes"}, "values": {"electron_mass_mₑ": 0.38, "electron_masses_by_direction_mₑ": {"along a": 0.36, "along b": 0.37, "along c": 0.39}, "electron_density_of_states_mass_mₑ": 0.37, "effective_density_of_conduction_states_at_300_K_per_cm3": 5.7e+18, "conduction_bottom_at": "Γ", "distance_to_the_next_conduction_band_eV": 0.88, "hole_mass_mₑ": 6.5, "hole_masses_by_direction_mₑ": {"along b": 3.2, "along a": 7.8, "along c": 38}, "hole_density_of_states_mass_mₑ": 17, "effective_density_of_valence_states_at_300_K_per_cm3": 1.7e+21, "valence_top_at": "Γ", "distance_to_the_next_valence_band_eV": 0.0}, "ground_state": {"method": "r²SCAN+rVV10", "program": "dft", "energy_above_hull_meV_per_atom": 55, "magnetic_order": "none"}, "notes_on_the_results": {"notes": ["With spin–orbit coupling the valence top is at the zone-boundary point k = (0.5, 0, 0.5), so the holes' masses may differ from these."], "on_the_method": {"known_error": "We have no test on bands as narrow as its holes', whose masses depend strongly on the functional, and whose real carriers often hop as small polarons, while in our tests the electrons' masses of 12 semiconductors were 8% off HSE06's."}}, "run_times": {"this_property": ["r²SCAN+rVV10 single point with band energies (10 atoms, 25 k-points, bands at 32 k-points): 67 s on 4 vCPUs (Intel Xeon).", "r²SCAN+rVV10 single point with band energies, 5 runs (10 atoms, 25 k-points): from 19 s (bands at 35 k-points) to 65 s (bands at 320 k-points) on 16 vCPUs, summing to 3.0 min.", "BoltzTraP2, band interpolation and Boltzmann transport (10 atoms, 13 bands, 456 irreducible k-points): 9 s on 4 vCPUs (AMD EPYC).", "Together these used 53 vCPU-minutes."]}}